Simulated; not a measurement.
{"material": "I4/mmm Ca₄As₂O(103) on P-3m1 MgAl₂C₂(0001)", "family": "junctions of semiconductors and insulators", "design": {"substrate": "MgAl2C2", "film": "Ca4As2O", "fit": 1}, "method": "One abrupt interface between two stoichiometric slabs in vacuum, at 0 K, with the film strained to the substrate. Each crystal was relaxed beforehand in r²SCAN+rVV10 in VASP. The learned potential PET-MAD ranked its faces and endings, and with D3 chose the arrangement, and but for a ferromagnet set the film's thinning and inner displacements and each slab's far face, which DFT holds as they are. r²SCAN+rVV10 in our DFT code (PAW, 480 eV, dipole correction) relaxed up to 6 Å on each side of the interface, and the same atoms of each slab alone, for up to three pairs of endings. The values are those of the pair with the highest work of separation less what its two cuts cost in the potential. Band edges are those of the unstrained bulk crystals in HSE06, plus any spin–orbit shift from r²SCAN in VASP, lined up by the atoms' potentials in each slab's middle, and followed to the interface along any field there.", "check_against_measurements": {"summary": "The valence offsets were compared with published measurements on 103 pairs, whatever face was measured, and the conduction offsets on 40, many of them derived from measured gaps. They were 0.91 and 0.93 eV off (root mean square). Half of the valence offsets were within 0.38 eV, but 19 missed by over 1 eV, and the worst by 3.9 eV. Sorted afterwards, those with a face that is said to be made neutral by a partly filled plane, or with a warning of a field, did no better than predicting no change, and those with a gap of over 6 eV were about 1.2 eV off. The work and the dipole are unchecked. About a fifth of the library was added after this comparison: most of its magnets, ordered alloys and semimetals, every crystal of over 24 atoms, and those with Pr, Nd or a noble gas.", "properties": {"valence offset": {"bar": "missed, with a mean error in a change of 0.92 eV, against a bar of 0.35 and 1.76 for predicting no change", "least_change_taken_as_resolved": "0.95 eV"}, "conduction offset": {"bar": "missed, with a mean error in a change of 0.70 eV, against a bar of 0.35 and 1.42 for predicting no change", "least_change_taken_as_resolved": "0.95 eV"}}}, "known_limit": "Where a line on other endings gives only their values, their warnings weren't printed. Such an ending may have a field, charge in its bands, next to no gap or rearranged atoms, as about half of those in a test of junctions did. Our DFT code often warns that a k-mesh, which is shifted off Γ, lacks the crystal's symmetry. For 107 bulk crystals with that warning, the HSE06 gaps were within 0.1 eV of VASP's. Its effect on the slabs is untested.", "warnings": ["Nothing tests whether the two crystals would react, or whether this interface could be grown. Other faces, endings or oxygen contents can give very different values."], "substrate": {"formula": "MgAl2C2", "space_group": "P-3m1", "lattice_lengths_A": [3.366, 3.366, 5.76], "face": "(0001)", "cells_in_the_ending": 1, "outer_planes_before_relaxing": "Al, C at 0.5 Å, Mg at 2.0 Å", "hse06_gap_eV": 2.53, "spin_orbit_coupling_included": false, "bare_ionisation_energy_eV": 4.26, "bare_electron_affinity_eV": 1.74}, "film": {"formula": "Ca4As2O", "space_group": "I4/mmm", "lattice_lengths_A": [4.53, 4.53, 15.358], "face": "(103)", "cells_in_the_ending": 1, "outer_planes_before_relaxing": "As, Ca₃ at 1.4 Å, As at 2.8 Å", "hse06_gap_eV": 1.86, "spin_orbit_coupling_included": true, "bare_ionisation_energy_eV": 4.93, "bare_electron_affinity_eV": 3.07}, "fit": "2 cells of Ca₄As₂O(103) on 9 of MgAl₂C₂(0001), with [010] along [5-4-10], in 88.3 Å² and 278 atoms; the film is strained by −0.7% and −4.2% in the plane and +1.4% along its normal", "values": {"valence_offset_eV": -0.29, "conduction_offset_eV": -0.95, "work_of_separation_J_per_m2": 0.94, "shortest_distance_across_A": 2.46, "interface_dipole_eV": 0.38, "alignment": "staggered (type II), with the lower conduction edge in Ca₄As₂O and the higher valence edge in MgAl₂C₂"}, "standard_errors": {}, "definitions": {"valence_offset_eV": "The film's valence edge less the substrate's.", "conduction_offset_eV": "The film's conduction edge less the substrate's.", "work_of_separation_J_per_m2": "The energy to part the interface into two relaxed slabs, with the film still strained.", "shortest_distance_across_A": "The shortest distance between an atom of the substrate and one of the film.", "interface_dipole_eV": "How far joining raises the film's levels against the substrate's, from where a common vacuum level puts them."}, "search": ["the learned potential PET-MAD, with D3's dispersion, relaxed 32 placings of 2 pairs of endings, and has a work of separation of 1.00 J/m² for this one", "MgAl₂C₂ ends, before relaxing and in one cell of its face, in Al, C at 0.5 Å, Mg at 2.0 Å", "Ca₄As₂O ends, before relaxing and in one cell of its face, in As, Ca₃ at 1.4 Å, As at 2.8 Å"], "other_endings": ["in the same DFT with Ca₄As₂O ending in CaO, As at 0.3 Å, Ca₃ at 1.7 Å, which ranks 0.19 J/m² behind: valence offset −0.81 eV, conduction offset −1.48 eV, dipole −1.28 eV and work of separation 0.74 J/m²"], "bonding": "shortest distance across 2.46 Å (As–Al, the film's atom first); contacts within 1.17 times their covalent radii and 0.7 Å of both atoms' shortest: As–Al 4.5 per nm² at 2.46–2.71 Å, Ca–C 2.3 per nm² at 2.62–2.87 Å, Ca–Al 3.4 per nm² at 3.21–3.28 Å", "structure": {"cell_A": [[-1.683, 8.746, 0.0], [-10.099, 0.0, 0.0], [0.0, 0.0, 60.48]], "symbols": "Al C Mg C Al Al C Mg C Al Al C Mg C Al Al C Mg C Al Al C Mg C Al Al C Mg C Al Al C Mg C Al Al C Mg C Al Al C Mg C Al Al C Mg C Al Al C Mg C Al Al C Mg C Al Al C Mg C Al Al C Mg C Al Al C Mg C Al Al C Mg C Al Al C Mg C Al Al C Mg C Al Al C Mg C Al Al C Mg C Al Al C Mg C Al Al C Mg C Al Al C Mg C Al Al C Mg C Al Al C Mg C Al Al C Mg C Al Al C Mg C Al Al C Mg C Al Al C Mg C Al Al C Mg C Al Al C Mg C Al Al C Mg C Al Al C Mg C Al Al C Mg C Al Al C Mg C Al Al C Mg C Al Ca O As Ca Ca Ca As Ca O As Ca Ca Ca As Ca O As Ca Ca Ca As Ca O As Ca Ca Ca As Ca O As Ca Ca Ca As Ca O As Ca Ca Ca As Ca O As Ca Ca Ca As Ca O As Ca Ca Ca As Ca O As Ca Ca Ca As Ca O As Ca Ca Ca As Ca O As Ca Ca Ca As Ca O As Ca Ca Ca As Ca O As Ca Ca Ca As Ca O As Ca Ca Ca As", "substrate_atoms": 180, "positions_from_the_learned_potential_A": [[-5.05, 0.98, 6.75], [-6.73, 1.95, 7.19], [-6.73, 0.0, 8.77], [-5.05, 0.97, 10.33], [-6.73, 1.94, 10.79], [-5.05, 0.97, 12.52], [-6.73, 1.94, 12.99], [-8.42, 8.75, 14.54], [-5.05, 0.97, 16.09], [-6.73, 1.94, 16.56], [-5.05, 0.97, 18.28], [-6.73, 1.94, 18.75], [-8.42, 8.75, 20.3], [-5.05, 0.97, 21.85], [-6.73, 1.94, 22.32], [-5.04, 0.96, 24.04], [-6.71, 1.96, 24.47], [-8.47, 8.71, 26.0], [-5.04, 1.03, 27.7], [-6.87, 1.82, 28.11], [-6.73, 3.89, 6.75], [-8.42, 4.86, 7.19], [-8.41, 2.92, 8.77], [-6.73, 3.89, 10.33], [-8.42, 4.86, 10.79], [-6.73, 3.89, 12.52], [-8.42, 4.86, 12.99], [-8.42, 2.92, 14.54], [-6.73, 3.89, 16.09], [-8.42, 4.86, 16.56], [-6.73, 3.89, 18.28], [-8.42, 4.86, 18.75], [-8.42, 2.92, 20.3], [-6.73, 3.89, 21.85], [-8.42, 4.86, 22.32], [-6.73, 3.89, 24.05], [-8.41, 4.85, 24.5], [-8.49, 2.93, 26.04], [-6.76, 3.86, 27.97], [-8.53, 4.89, 28.19], [-8.42, 6.81, 6.75], [-10.1, 7.78, 7.19], [-10.1, 5.83, 8.77], [-8.41, 6.8, 10.33], [-10.1, 7.77, 10.79], [-8.42, 6.8, 12.52], [-10.1, 7.77, 12.99], [-10.1, 5.83, 14.54], [-8.42, 6.8, 16.09], [-10.1, 7.77, 16.56], [-8.42, 6.8, 18.28], [-10.1, 7.77, 18.75], [-10.1, 5.83, 20.3], [-8.42, 6.8, 21.85], [-10.1, 7.77, 22.32], [-8.42, 6.78, 24.05], [-10.1, 7.76, 24.45], [-10.15, 5.77, 26.11], [-8.4, 6.86, 27.61], [-10.1, 7.89, 28.06], [-1.68, 0.98, 6.75], [-3.37, 1.95, 7.19], [-3.37, 0.0, 8.77], [-1.68, 0.97, 10.33], [-3.37, 1.94, 10.79], [-1.68, 0.97, 12.52], [-3.37, 1.94, 12.99], [-3.37, 0.0, 14.54], [-1.68, 0.97, 16.09], [-3.37, 1.94, 16.56], [-1.68, 0.97, 18.28], [-3.37, 1.94, 18.75], [-3.37, 0.0, 20.3], [-1.68, 0.97, 21.85], [-3.37, 1.94, 22.32], [-1.68, 0.97, 24.04], [-3.36, 1.94, 24.55], [-3.31, 0.13, 26.12], [-1.7, 1.0, 27.75], [-3.37, 1.99, 28.3], [-3.37, 3.89, 6.75], [-5.05, 4.86, 7.19], [-5.05, 2.92, 8.77], [-3.37, 3.89, 10.33], [-5.05, 4.86, 10.79], [-3.37, 3.89, 12.52], [-5.05, 4.86, 12.99], [-5.05, 2.92, 14.54], [-3.37, 3.89, 16.09], [-5.05, 4.86, 16.56], [-3.37, 3.89, 18.28], [-5.05, 4.86, 18.75], [-5.05, 2.92, 20.3], [-3.37, 3.89, 21.85], [-5.05, 4.86, 22.32], [-3.37, 3.89, 24.11], [-5.05, 4.86, 24.59], [-5.2, 2.82, 26.1], [-3.32, 3.95, 28.69], [-5.06, 4.88, 28.31], [-5.05, 6.81, 6.75], [-6.73, 7.78, 7.19], [-6.73, 5.83, 8.77], [-5.05, 6.8, 10.33], [-6.73, 7.77, 10.79], [-5.05, 6.8, 12.52], [-6.73, 7.77, 12.99], [-6.73, 5.83, 14.54], [-5.05, 6.8, 16.09], [-6.73, 7.77, 16.56], [-5.05, 6.8, 18.28], [-6.73, 7.77, 18.75], [-6.73, 5.83, 20.3], [-5.05, 6.8, 21.85], [-6.73, 7.77, 22.32], [-5.06, 6.81, 24.09], [-6.74, 7.78, 24.5], [-6.76, 5.79, 26.12], [-5.01, 6.8, 27.7], [-6.71, 7.8, 27.96], [-8.42, 0.98, 6.75], [-10.1, 1.95, 7.19], [-10.1, 0.0, 8.77], [-8.41, 0.97, 10.33], [-10.1, 1.94, 10.79], [-8.42, 0.97, 12.52], [-10.1, 1.94, 12.99], [0.0, 0.0, 14.54], [-8.42, 0.97, 16.09], [-10.1, 1.94, 16.56], [-8.42, 0.97, 18.28], [-10.1, 1.94, 18.75], [0.0, 0.0, 20.3], [-8.42, 0.97, 21.85], [-10.1, 1.94, 22.32], [-8.41, 0.98, 24.08], [-10.12, 1.95, 24.43], [-11.73, 8.72, 26.0], [-8.42, 0.97, 27.13], [-9.99, 1.88, 28.05], [-10.1, 3.89, 6.75], [-1.68, 4.86, 7.19], [-1.68, 2.92, 8.77], [-10.1, 3.89, 10.33], [-1.68, 4.86, 10.79], [-10.1, 3.89, 12.52], [-1.68, 4.86, 12.99], [-1.68, 2.92, 14.54], [-10.1, 3.89, 16.09], [-1.68, 4.86, 16.56], [-10.1, 3.89, 18.28], [-1.68, 4.86, 18.75], [-1.68, 2.92, 20.3], [-10.1, 3.89, 21.85], [-1.68, 4.86, 22.32], [-10.1, 3.9, 24.04], [-1.7, 4.86, 24.52], [-1.53, 2.89, 26.07], [-10.12, 3.82, 27.43], [-1.5, 4.86, 28.42], [-1.68, 6.81, 6.75], [-3.37, 7.78, 7.19], [-3.37, 5.83, 8.77], [-1.68, 6.8, 10.33], [-3.37, 7.77, 10.79], [-1.68, 6.8, 12.52], [-3.37, 7.77, 12.99], [-3.37, 5.83, 14.54], [-1.68, 6.8, 16.09], [-3.37, 7.77, 16.56], [-1.68, 6.8, 18.28], [-3.37, 7.77, 18.75], [-3.37, 5.83, 20.3], [-1.68, 6.8, 21.85], [-3.37, 7.77, 22.32], [-1.68, 6.79, 24.04], [-3.36, 7.78, 24.52], [-3.3, 5.95, 26.12], [-1.67, 6.79, 27.69], [-3.33, 7.79, 28.12], [-5.58, 1.53, 53.73], [-6.53, 3.61, 53.31], [-2.73, 2.11, 53.0], [-0.78, 0.24, 51.82], [-5.56, 8.36, 51.92], [-7.82, 3.32, 51.5], [-5.9, 1.44, 50.4], [-3.0, 2.07, 50.05], [-4.28, 8.63, 50.02], [-10.1, 2.73, 49.77], [-7.94, 0.95, 48.39], [-1.13, 0.22, 48.36], [-6.1, 8.22, 48.33], [-3.07, 2.08, 46.98], [-10.23, 2.72, 46.64], [-9.81, 0.54, 46.64], [-7.29, 3.36, 46.3], [-5.1, 1.6, 44.95], [-8.39, 0.86, 44.92], [-1.58, 0.12, 44.89], [-10.34, 2.72, 43.54], [-7.39, 3.36, 43.2], [-6.97, 1.18, 43.2], [-5.3, 8.38, 42.86], [-2.27, 2.24, 41.51], [-5.56, 1.5, 41.48], [-8.85, 0.76, 41.45], [-7.5, 3.36, 40.1], [-5.4, 8.37, 39.76], [-4.14, 1.82, 39.76], [-0.78, 0.27, 39.42], [-9.53, 2.88, 38.07], [-2.72, 2.14, 38.04], [-6.01, 1.4, 38.01], [-5.51, 8.38, 36.66], [-0.89, 0.27, 36.32], [-1.31, 2.46, 36.32], [-8.05, 0.91, 35.98], [-6.67, 3.52, 34.55], [-9.94, 2.78, 34.66], [-3.21, 2.06, 34.63], [-1.07, 0.25, 33.25], [-8.03, 0.94, 32.95], [-8.52, 3.1, 32.9], [-5.17, 1.57, 32.4], [-4.9, 8.45, 31.35], [-7.26, 3.48, 30.86], [-10.56, 2.63, 31.43], [-8.57, 0.88, 30.11], [-6.43, 5.9, 53.73], [-7.37, 7.98, 53.31], [-3.57, 6.49, 53.0], [-1.62, 4.61, 51.82], [-4.72, 3.98, 51.92], [-8.66, 7.69, 51.5], [-6.74, 5.81, 50.4], [-3.84, 6.44, 50.05], [-3.43, 4.25, 50.02], [-10.94, 7.1, 49.77], [-8.78, 5.33, 48.39], [-1.97, 4.59, 48.36], [-5.26, 3.85, 48.33], [-3.91, 6.46, 46.98], [-11.07, 7.09, 46.64], [-10.65, 4.91, 46.64], [-8.13, 7.74, 46.3], [-5.94, 5.97, 44.95], [-9.23, 5.23, 44.92], [-2.42, 4.49, 44.89], [-11.18, 7.1, 43.54], [-8.24, 7.73, 43.2], [-7.82, 5.55, 43.2], [-4.46, 4.0, 42.86], [-3.11, 6.61, 41.51], [-6.4, 5.87, 41.48], [-9.69, 5.13, 41.45], [-8.35, 7.74, 40.1], [-4.56, 4.0, 39.76], [-4.98, 6.19, 39.76], [-1.62, 4.64, 39.42], [-10.38, 7.25, 38.07], [-3.57, 6.51, 38.04], [-6.85, 5.77, 38.01], [-4.67, 4.0, 36.66], [-1.73, 4.64, 36.32], [-2.15, 6.83, 36.32], [-8.89, 5.28, 35.98], [-7.51, 7.88, 34.56], [-10.8, 7.17, 34.63], [-4.05, 6.39, 34.62], [-1.9, 4.63, 33.31], [-8.98, 5.29, 33.0], [-9.35, 7.49, 32.9], [-6.04, 5.92, 32.38], [-3.88, 4.05, 31.27], [-8.19, 7.62, 30.87], [-11.45, 7.13, 31.32], [-9.72, 5.13, 30.32]], "relaxed_positions_A": [[-5.05, 0.98, 6.75], [-6.73, 1.95, 7.19], [-6.73, 0.0, 8.77], [-5.05, 0.97, 10.33], [-6.73, 1.94, 10.79], [-5.05, 0.97, 12.52], [-6.73, 1.94, 12.99], [-8.42, 8.75, 14.54], [-5.05, 0.97, 16.09], [-6.73, 1.94, 16.56], [-5.05, 0.97, 18.28], [-6.73, 1.94, 18.75], [-8.42, 8.75, 20.3], [-5.05, 0.97, 21.85], [-6.73, 1.94, 22.32], [-5.05, 0.96, 24.04], [-6.71, 1.96, 24.47], [-8.47, 8.72, 26.01], [-5.03, 1.02, 27.68], [-6.87, 1.81, 28.13], [-6.73, 3.89, 6.75], [-8.42, 4.86, 7.19], [-8.41, 2.92, 8.77], [-6.73, 3.89, 10.33], [-8.42, 4.86, 10.79], [-6.73, 3.89, 12.52], [-8.42, 4.86, 12.99], [-8.42, 2.92, 14.54], [-6.73, 3.89, 16.09], [-8.42, 4.86, 16.56], [-6.73, 3.89, 18.28], [-8.42, 4.86, 18.75], [-8.42, 2.92, 20.3], [-6.73, 3.89, 21.85], [-8.42, 4.86, 22.32], [-6.73, 3.89, 24.05], [-8.41, 4.85, 24.51], [-8.51, 2.9, 26.05], [-6.76, 3.85, 28.05], [-8.52, 4.89, 28.21], [-8.42, 6.81, 6.75], [-10.1, 7.78, 7.19], [-10.1, 5.83, 8.77], [-8.41, 6.8, 10.33], [-10.1, 7.77, 10.79], [-8.42, 6.8, 12.52], [-10.1, 7.77, 12.99], [-10.1, 5.83, 14.54], [-8.42, 6.8, 16.09], [-10.1, 7.77, 16.56], [-8.42, 6.8, 18.28], [-10.1, 7.77, 18.75], [-10.1, 5.83, 20.3], [-8.42, 6.8, 21.85], [-10.1, 7.77, 22.32], [-8.42, 6.79, 24.05], [-10.1, 7.76, 24.46], [-10.14, 5.76, 26.13], [-8.4, 6.86, 27.62], [-10.1, 7.9, 28.08], [-1.68, 0.98, 6.75], [-3.37, 1.95, 7.19], [-3.37, 0.0, 8.77], [-1.68, 0.97, 10.33], [-3.37, 1.94, 10.79], [-1.68, 0.97, 12.52], [-3.37, 1.94, 12.99], [-3.37, 0.0, 14.54], [-1.68, 0.97, 16.09], [-3.37, 1.94, 16.56], [-1.68, 0.97, 18.28], [-3.37, 1.94, 18.75], [-3.37, 0.0, 20.3], [-1.68, 0.97, 21.85], [-3.37, 1.94, 22.32], [-1.68, 0.97, 24.04], [-3.36, 1.94, 24.56], [-3.33, 0.12, 26.11], [-1.7, 1.01, 27.77], [-3.37, 1.99, 28.32], [-3.37, 3.89, 6.75], [-5.05, 4.86, 7.19], [-5.05, 2.92, 8.77], [-3.37, 3.89, 10.33], [-5.05, 4.86, 10.79], [-3.37, 3.89, 12.52], [-5.05, 4.86, 12.99], [-5.05, 2.92, 14.54], [-3.37, 3.89, 16.09], [-5.05, 4.86, 16.56], [-3.37, 3.89, 18.28], [-5.05, 4.86, 18.75], [-5.05, 2.92, 20.3], [-3.37, 3.89, 21.85], [-5.05, 4.86, 22.32], [-3.37, 3.89, 24.11], [-5.05, 4.86, 24.59], [-5.19, 2.81, 26.09], [-3.32, 3.94, 28.72], [-5.06, 4.88, 28.33], [-5.05, 6.81, 6.75], [-6.73, 7.78, 7.19], [-6.73, 5.83, 8.77], [-5.05, 6.8, 10.33], [-6.73, 7.77, 10.79], [-5.05, 6.8, 12.52], [-6.73, 7.77, 12.99], [-6.73, 5.83, 14.54], [-5.05, 6.8, 16.09], [-6.73, 7.77, 16.56], [-5.05, 6.8, 18.28], [-6.73, 7.77, 18.75], [-6.73, 5.83, 20.3], [-5.05, 6.8, 21.85], [-6.73, 7.77, 22.32], [-5.06, 6.81, 24.09], [-6.74, 7.77, 24.5], [-6.76, 5.81, 26.12], [-5.02, 6.78, 27.67], [-6.71, 7.8, 27.98], [-8.42, 0.98, 6.75], [-10.1, 1.95, 7.19], [-10.1, 0.0, 8.77], [-8.41, 0.97, 10.33], [-10.1, 1.94, 10.79], [-8.42, 0.97, 12.52], [-10.1, 1.94, 12.99], [0.0, 0.0, 14.54], [-8.42, 0.97, 16.09], [-10.1, 1.94, 16.56], [-8.42, 0.97, 18.28], [-10.1, 1.94, 18.75], [0.0, 0.0, 20.3], [-8.42, 0.97, 21.85], [-10.1, 1.94, 22.32], [-8.41, 0.98, 24.07], [-10.12, 1.95, 24.44], [-11.72, 8.73, 26.01], [-8.42, 0.97, 27.16], [-9.98, 1.88, 28.09], [-10.1, 3.89, 6.75], [-1.68, 4.86, 7.19], [-1.68, 2.92, 8.77], [-10.1, 3.89, 10.33], [-1.68, 4.86, 10.79], [-10.1, 3.89, 12.52], [-1.68, 4.86, 12.99], [-1.68, 2.92, 14.54], [-10.1, 3.89, 16.09], [-1.68, 4.86, 16.56], [-10.1, 3.89, 18.28], [-1.68, 4.86, 18.75], [-1.68, 2.92, 20.3], [-10.1, 3.89, 21.85], [-1.68, 4.86, 22.32], [-10.1, 3.9, 24.04], [-1.69, 4.86, 24.53], [-1.52, 2.89, 26.08], [-10.12, 3.82, 27.45], [-1.5, 4.85, 28.42], [-1.68, 6.81, 6.75], [-3.37, 7.78, 7.19], [-3.37, 5.83, 8.77], [-1.68, 6.8, 10.33], [-3.37, 7.77, 10.79], [-1.68, 6.8, 12.52], [-3.37, 7.77, 12.99], [-3.37, 5.83, 14.54], [-1.68, 6.8, 16.09], [-3.37, 7.77, 16.56], [-1.68, 6.8, 18.28], [-3.37, 7.77, 18.75], [-3.37, 5.83, 20.3], [-1.68, 6.8, 21.85], [-3.37, 7.77, 22.32], [-1.67, 6.8, 24.03], [-3.36, 7.78, 24.53], [-3.31, 5.95, 26.11], [-1.68, 6.8, 27.72], [-3.34, 7.79, 28.11], [-5.59, 1.52, 53.76], [-6.54, 3.6, 53.34], [-2.74, 2.11, 53.03], [-0.78, 0.24, 51.86], [-5.57, 8.35, 51.96], [-7.83, 3.31, 51.54], [-5.91, 1.44, 50.43], [-3.01, 2.07, 50.09], [-4.29, 8.62, 50.05], [-10.11, 2.73, 49.81], [-7.95, 0.95, 48.43], [-1.14, 0.21, 48.4], [-6.11, 8.22, 48.37], [-3.08, 2.08, 47.02], [-10.24, 2.72, 46.68], [-9.82, 0.53, 46.68], [-7.3, 3.36, 46.34], [-5.11, 1.59, 44.99], [-8.4, 0.85, 44.96], [-1.59, 0.11, 44.93], [-10.35, 2.72, 43.57], [-7.4, 3.36, 43.24], [-6.98, 1.17, 43.24], [-5.31, 8.37, 42.9], [-2.28, 2.23, 41.55], [-5.57, 1.49, 41.52], [-8.86, 0.75, 41.49], [-7.51, 3.36, 40.13], [-5.41, 8.37, 39.79], [-4.15, 1.81, 39.8], [-0.79, 0.27, 39.46], [-9.54, 2.87, 38.11], [-2.73, 2.13, 38.07], [-6.02, 1.39, 38.04], [-5.52, 8.37, 36.69], [-0.9, 0.27, 36.35], [-1.32, 2.45, 36.36], [-8.06, 0.91, 36.02], [-6.67, 3.51, 34.56], [-9.95, 2.78, 34.68], [-3.22, 2.06, 34.65], [-1.07, 0.25, 33.27], [-8.03, 0.93, 32.97], [-8.51, 3.1, 32.95], [-5.19, 1.59, 32.48], [-4.93, 8.49, 31.42], [-7.26, 3.47, 30.85], [-10.55, 2.62, 31.43], [-8.56, 0.85, 30.16], [-6.44, 5.9, 53.76], [-7.38, 7.98, 53.34], [-3.58, 6.49, 53.03], [-1.63, 4.61, 51.86], [-4.73, 3.98, 51.96], [-8.67, 7.69, 51.54], [-6.75, 5.81, 50.43], [-3.85, 6.44, 50.09], [-3.44, 4.25, 50.05], [-10.95, 7.1, 49.81], [-8.79, 5.33, 48.43], [-1.98, 4.59, 48.4], [-5.27, 3.85, 48.37], [-3.92, 6.45, 47.02], [-11.08, 7.09, 46.68], [-10.66, 4.91, 46.68], [-8.14, 7.73, 46.34], [-5.95, 5.97, 44.99], [-9.24, 5.23, 44.96], [-2.43, 4.49, 44.93], [-11.19, 7.09, 43.57], [-8.25, 7.73, 43.24], [-7.83, 5.55, 43.24], [-4.47, 4.0, 42.9], [-3.12, 6.61, 41.55], [-6.41, 5.87, 41.52], [-9.7, 5.13, 41.49], [-8.36, 7.73, 40.13], [-4.57, 4.0, 39.79], [-4.99, 6.19, 39.8], [-1.63, 4.64, 39.46], [-10.39, 7.25, 38.11], [-3.58, 6.51, 38.07], [-6.86, 5.77, 38.04], [-4.68, 4.0, 36.69], [-1.74, 4.64, 36.35], [-2.16, 6.83, 36.36], [-8.9, 5.28, 36.02], [-7.51, 7.88, 34.57], [-10.81, 7.17, 34.65], [-4.06, 6.39, 34.63], [-1.91, 4.63, 33.33], [-8.97, 5.28, 33.02], [-9.32, 7.49, 32.96], [-6.04, 5.93, 32.4], [-3.89, 4.05, 31.28], [-8.2, 7.6, 30.87], [-11.48, 7.12, 31.29], [-9.73, 5.13, 30.35]], "largest_force_eV_per_A": 0.029}, "run_times": ["structure search with the learned potential PET-MAD and D3 (278 atoms): 587 s on 16 vCPUs (AMD EPYC).", "r²SCAN+rVV10 potentials and edges of a bulk crystal in our DFT code, 2 runs (5 to 7 atoms): 4 to 5 s each on 16 vCPUs (AMD EPYC).", "HSE06 band edges of a bulk crystal in our DFT code, 2 runs (5 to 7 atoms): 6 to 9 s each on 16 vCPUs (AMD EPYC).", "r²SCAN+rVV10 relaxation of a slab in our DFT code, 5 runs (98 to 278 atoms): 105 to 3,277 s each on 16 vCPUs (AMD EPYC, Intel Xeon).", "r²SCAN+rVV10 single point of a slab in our DFT code, 5 runs (98 to 278 atoms): 77 to 760 s each on 16 vCPUs (AMD EPYC, Intel Xeon)."]}